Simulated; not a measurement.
{"material": "Cmcm NbB(111) on P6₃/m Si₃N₄(10-10)", "family": "metals on semiconductors and insulators", "design": {"substrate": "Si3N4", "film": "NbB", "fit": 1}, "method": "One abrupt interface between two stoichiometric slabs in vacuum, at 0 K, with the film strained to the substrate. Indices are on the axes of each space group's standard setting. Each crystal was relaxed beforehand in r²SCAN+rVV10 in VASP. The learned potential PET-MAD ranked its faces and endings, and with D3 chose the arrangement, and but for magnetic metals and some other magnets set the film's thinning and inner displacements and each slab's far face, which DFT holds as they are. r²SCAN+rVV10 in our DFT code (PAW, 480 eV, dipole correction) relaxed up to 6 Å on each side of the interface, and the same atoms of each slab alone, for up to three pairs of endings. The values are those of the pair with the highest work of separation less the cost of its two cuts, which is the potential's less what the bare slabs gain in DFT. Band edges are those of the unstrained bulk crystals in HSE06, plus any spin–orbit shift from r²SCAN in VASP, lined up by the atoms' potentials in each slab's middle, and followed to the interface along any field there.", "check_against_measurements": {"summary": "The barriers were compared with published measurements on 249 pairs, whatever face was measured and with a pair's two barriers related by its measured gap, and were 0.45 eV off for electrons and 0.53 for holes (root mean square), with the largest misses on wide gaps. Their differences between two substrates under one metal beat predicting none, though for electrons only narrowly without the gaps of over 5 eV, but those between two metals on one substrate didn't: they were 0.44 eV off against 0.38, though 70% of those measured at 0.2 eV or more had the right sign. The works were compared with those of 62 pairs, mostly from liquid drops on ceramics or glass and then raised by 28% (the median by which the solid metals' calculated surface energies exceed their liquids' measured surface tensions), and were 0.76 J/m² too high on average, most of all on nitrides, SiC and diamond, and their differences were worse than predicting none (1.04 against 0.54 J/m²). The dipole is unchecked. Where two metals' barriers were calculated to differ by 0.65 eV or more, the measured difference was typically a third of that, so a ranking of metals is the calculation's, and may not hold in real contacts. The 25 electron barriers that were calculated at 0.6 eV or less, with 1.5 eV or more for holes, were 0.5 eV too low on average. About a fifth of the library was added after this comparison: most of its magnets, ordered alloys and semimetals, every crystal of over 24 atoms, and those with Pr, Nd or a noble gas. Eleven electron barriers with those metals, seven of them Cr's, were then 0.77 eV off, or 0.43 without Cr on BN, which was 2.2 eV too low. Three more were stopped unfinished.", "properties": {"electron barrier": {"bar": "missed, with an error in a change of substrate of 0.63 eV, against a bar of 0.40 and 1.31 for predicting no change", "least_change_taken_as_resolved": "0.65 eV"}, "hole barrier": {"bar": "missed, with an error in a change of substrate of 0.80 eV, against a bar of 0.40 and 1.71 for predicting no change", "least_change_taken_as_resolved": "0.8 eV"}}, "failed": {"a barrier's change between two metals on one substrate": "an error of 0.44 eV, against a bar of 0.40 and 0.38 for predicting no change", "work of separation": "an error in a change of 1.04 J/m², against a bar of 0.45 and 0.54 for predicting no change"}}, "known_limit": "Against measurements of liquid metals on crystals with a gap, this method's works of separation did worse than predicting no change. They are those of ideal, clean faces, and can be many times the measured ones, above all on diamond, SiC and nitrides.", "warnings": ["Nothing tests how far the two crystals would react in time, or whether this interface could be grown. Other faces, endings or oxygen contents can give very different values."], "caution": "Some of these results are doubtful; see the notes after them.", "substrate": {"formula": "Si3N4", "space_group": "P6_3/m", "lattice_lengths_A": [7.597, 7.597, 2.903], "face": "(10-10)", "cells_in_the_ending": 1, "outer_planes_before_relaxing": "Si, N₃ at 0.6 Å, Si at 1.1 Å, Si at 1.5 Å", "on_the_relaxed_bare_face": "each element's outermost atom lies at a depth of 0.0 Å for N and 0.1 Å for Si", "hse06_gap_eV": 5.79, "r2scan_rvv10_gap_without_spin_orbit_coupling_eV": 4.97, "spin_orbit_coupling_included": false, "bare_ionisation_energy_eV": 7.53, "bare_electron_affinity_eV": 1.74}, "film": {"formula": "NbB", "space_group": "Cmcm", "lattice_lengths_A": [3.292, 8.725, 3.164], "face": "(111)", "cells_in_the_ending": 1, "outer_planes_before_relaxing": "NbB, NbB at 0.7 Å, NbB at 2.3 Å, NbB at 3.0 Å", "on_the_relaxed_bare_face": "each element's outermost atom lies at a depth of 0.0 Å for B and 0.1 Å for Nb", "note": "The lattice lengths are the unstrained crystal's, and the bare levels the strained film's.", "bare_work_function_eV": 4.34}, "fit": "2 cells of NbB(111) on 2 of Si₃N₄(10-10), with [11-2] along [0001], in 44.1 Å² and 132 atoms; the film is strained by +4.7% and +2.3% in the plane and −1.4% along its normal", "values": {"electron_barrier_eV": 2.87, "hole_barrier_eV": 2.92, "work_of_separation_J_per_m2": 3.1, "shortest_distance_across_A": 1.52, "interface_dipole_eV": -0.27}, "standard_errors": {}, "definitions": {"electron_barrier_eV": "The substrate's conduction edge less the Fermi level.", "hole_barrier_eV": "The Fermi level less the substrate's valence edge.", "work_of_separation_J_per_m2": "The energy to part the interface into two relaxed slabs, with the film still strained.", "shortest_distance_across_A": "The shortest distance between an atom of the substrate and one of the film.", "interface_dipole_eV": "How far joining raises the film's levels against the substrate's, from where a common vacuum level puts them."}, "search": ["the learned potential PET-MAD, with D3's dispersion, relaxed 32 placings, and has a work of separation of 3.34 J/m² for this one", "Si₃N₄ ends, before relaxing and in one cell of its face, in Si, N₃ at 0.6 Å, Si at 1.1 Å, Si at 1.5 Å", "NbB ends, before relaxing and in one cell of its face, in NbB, NbB at 0.7 Å, NbB at 2.3 Å, NbB at 3.0 Å"], "other_endings": [], "bonding": "shortest distance across 1.52 Å (B–N, the film's atom first); contacts within 1.17 times their covalent radii and 0.7 Å of both atoms' shortest: B–N 2.3 per nm² at 1.52 Å, B–Si 4.5 per nm² at 1.94–2.10 Å, Nb–N 9.1 per nm² at 2.27–2.68 Å, Nb–Si 6.8 per nm² at 2.78–3.19 Å", "structure": {"cell_A": [[5.805, 0.0, 0.0], [0.0, 7.597, 0.0], [0.0, 0.0, 44.8]], "symbols": "Si N N N Si Si N N Si Si N N N Si Si N N N Si Si N N Si Si N N N Si Si N N N Si Si N N Si Si N N N Si Si N N N Si Si N N Si Si N N N Si Si N N N Si Si N N Si Si N N N Si Si N N N Si Si N N Si Si N N N Si B Nb Nb B B Nb Nb B B Nb Nb B B Nb Nb B B Nb Nb B B Nb Nb B B Nb Nb B B Nb Nb B B Nb Nb B B Nb Nb B B Nb Nb B B Nb Nb B", "substrate_atoms": 84, "positions_from_the_learned_potential_A": [[0.72, 7.37, 7.08], [2.18, 3.79, 6.9], [2.18, 6.57, 7.02], [0.73, 1.39, 7.2], [2.18, 2.33, 7.61], [2.18, 5.01, 7.98], [0.73, 5.27, 8.93], [2.18, 2.35, 9.36], [0.73, 2.41, 10.31], [0.72, 5.4, 10.67], [2.18, 6.23, 11.11], [0.73, 1.01, 11.33], [0.73, 3.8, 11.33], [2.18, 0.22, 11.82], [0.73, 3.58, 13.05], [2.18, 7.6, 13.53], [2.18, 2.78, 13.55], [0.73, 5.17, 13.75], [2.18, 6.0, 14.2], [2.18, 1.38, 14.58], [0.73, 1.41, 15.52], [2.18, 6.19, 15.93], [0.73, 6.22, 16.88], [0.73, 1.59, 17.25], [2.18, 2.43, 17.7], [0.73, 4.82, 17.9], [0.73, 0.0, 17.92], [2.18, 4.01, 18.4], [0.73, 7.38, 19.63], [2.17, 3.8, 20.11], [2.17, 6.58, 20.16], [0.74, 1.37, 20.33], [2.19, 2.21, 20.75], [2.16, 5.17, 21.15], [0.73, 5.19, 22.16], [2.23, 2.41, 22.46], [0.78, 2.44, 23.39], [0.71, 5.18, 23.9], [2.17, 6.06, 24.48], [0.82, 0.95, 24.3], [0.74, 3.64, 24.6], [2.21, 0.15, 25.04], [3.63, 7.37, 7.08], [5.08, 3.79, 6.9], [5.08, 6.57, 7.02], [3.63, 1.39, 7.2], [5.08, 2.33, 7.61], [5.08, 5.01, 7.98], [3.63, 5.27, 8.93], [5.08, 2.35, 9.36], [3.63, 2.41, 10.31], [3.63, 5.4, 10.67], [5.08, 6.23, 11.11], [3.63, 1.01, 11.33], [3.63, 3.8, 11.33], [5.08, 0.22, 11.82], [3.63, 3.58, 13.05], [5.08, 7.6, 13.53], [5.08, 2.78, 13.55], [3.63, 5.17, 13.75], [5.08, 6.0, 14.2], [5.08, 1.38, 14.58], [3.63, 1.41, 15.52], [5.08, 6.19, 15.93], [3.63, 6.22, 16.88], [3.63, 1.59, 17.25], [5.08, 2.43, 17.7], [3.63, 4.82, 17.9], [3.63, 0.0, 17.92], [5.08, 4.01, 18.4], [3.63, 7.38, 19.63], [5.08, 3.81, 20.12], [5.08, 6.58, 20.17], [3.64, 1.37, 20.33], [5.09, 2.21, 20.76], [5.08, 5.18, 21.17], [3.6, 5.2, 22.1], [5.1, 2.39, 22.49], [3.65, 2.39, 23.44], [3.58, 5.24, 23.8], [5.03, 6.05, 24.31], [3.68, 0.94, 24.42], [3.6, 3.7, 24.53], [5.18, 0.12, 24.82], [2.58, 3.47, 37.9], [4.52, 5.01, 37.77], [1.67, 5.76, 37.32], [0.83, 3.38, 37.3], [3.55, 5.85, 35.83], [2.71, 3.49, 35.61], [5.58, 4.29, 35.22], [1.82, 5.72, 35.0], [1.67, 4.39, 33.64], [3.72, 5.83, 33.45], [0.8, 6.62, 33.01], [5.75, 4.25, 32.82], [2.71, 6.73, 31.47], [1.85, 4.36, 31.28], [4.73, 5.14, 30.84], [1.0, 6.57, 30.67], [0.85, 5.24, 29.29], [2.88, 6.7, 29.09], [2.87, 3.67, 28.53], [4.92, 5.09, 28.49], [1.83, 0.04, 27.09], [0.98, 5.16, 26.98], [0.88, 2.25, 26.41], [3.53, 3.63, 26.03], [5.48, 7.26, 37.9], [1.62, 1.21, 37.77], [4.57, 1.96, 37.32], [3.73, 7.17, 37.3], [0.65, 2.05, 35.83], [5.61, 7.28, 35.61], [2.67, 0.49, 35.22], [4.72, 1.92, 35.0], [4.57, 0.59, 33.64], [0.82, 2.03, 33.45], [3.7, 2.82, 33.01], [2.84, 0.45, 32.82], [5.61, 2.93, 31.47], [4.75, 0.56, 31.28], [1.84, 1.36, 30.83], [3.86, 2.8, 30.62], [3.73, 1.45, 29.29], [5.78, 2.86, 29.09], [5.74, 7.49, 28.77], [2.0, 1.36, 28.42], [4.87, 3.78, 27.14], [3.89, 1.4, 26.9], [3.94, 5.93, 26.59], [0.04, 7.5, 26.63]], "relaxed_positions_A": [[0.72, 7.37, 7.08], [2.18, 3.79, 6.9], [2.18, 6.57, 7.02], [0.73, 1.39, 7.2], [2.18, 2.33, 7.61], [2.18, 5.01, 7.98], [0.73, 5.27, 8.93], [2.18, 2.35, 9.36], [0.73, 2.41, 10.31], [0.72, 5.4, 10.67], [2.18, 6.23, 11.11], [0.73, 1.01, 11.33], [0.73, 3.8, 11.33], [2.18, 0.22, 11.82], [0.73, 3.58, 13.05], [2.18, 7.6, 13.53], [2.18, 2.78, 13.55], [0.73, 5.17, 13.75], [2.18, 6.0, 14.2], [2.18, 1.38, 14.58], [0.73, 1.41, 15.52], [2.18, 6.19, 15.93], [0.73, 6.22, 16.88], [0.73, 1.59, 17.25], [2.18, 2.43, 17.7], [0.73, 4.82, 17.9], [0.73, 0.0, 17.92], [2.18, 4.01, 18.4], [0.73, 7.38, 19.63], [2.17, 3.8, 20.1], [2.17, 6.58, 20.14], [0.74, 1.37, 20.32], [2.19, 2.21, 20.77], [2.16, 5.17, 21.16], [0.73, 5.19, 22.15], [2.23, 2.41, 22.47], [0.78, 2.45, 23.42], [0.72, 5.23, 23.91], [2.19, 6.12, 24.43], [0.83, 0.98, 24.35], [0.74, 3.67, 24.6], [2.23, 0.18, 25.09], [3.63, 7.37, 7.08], [5.08, 3.79, 6.9], [5.08, 6.57, 7.02], [3.63, 1.39, 7.2], [5.08, 2.33, 7.61], [5.08, 5.01, 7.98], [3.63, 5.27, 8.93], [5.08, 2.35, 9.36], [3.63, 2.41, 10.31], [3.63, 5.4, 10.67], [5.08, 6.23, 11.11], [3.63, 1.01, 11.33], [3.63, 3.8, 11.33], [5.08, 0.22, 11.82], [3.63, 3.58, 13.05], [5.08, 7.6, 13.53], [5.08, 2.78, 13.55], [3.63, 5.17, 13.75], [5.08, 6.0, 14.2], [5.08, 1.38, 14.58], [3.63, 1.41, 15.52], [5.08, 6.19, 15.93], [3.63, 6.22, 16.88], [3.63, 1.59, 17.25], [5.08, 2.43, 17.7], [3.63, 4.82, 17.9], [3.63, 0.0, 17.92], [5.08, 4.01, 18.4], [3.63, 7.38, 19.63], [5.09, 3.81, 20.12], [5.08, 6.58, 20.15], [3.64, 1.37, 20.32], [5.09, 2.21, 20.78], [5.09, 5.18, 21.17], [3.61, 5.19, 22.1], [5.11, 2.4, 22.5], [3.66, 2.42, 23.46], [3.6, 5.29, 23.81], [5.04, 6.11, 24.27], [3.7, 0.99, 24.46], [3.57, 3.74, 24.54], [5.18, 0.15, 24.87], [2.48, 3.47, 37.98], [4.43, 5.01, 37.85], [1.57, 5.76, 37.39], [0.73, 3.38, 37.38], [3.45, 5.86, 35.91], [2.61, 3.49, 35.69], [5.48, 4.29, 35.3], [1.72, 5.72, 35.08], [1.57, 4.39, 33.72], [3.62, 5.83, 33.53], [0.7, 6.62, 33.09], [5.65, 4.25, 32.9], [2.61, 6.73, 31.55], [1.75, 4.36, 31.36], [4.64, 5.15, 30.92], [0.9, 6.58, 30.74], [0.76, 5.27, 29.39], [2.81, 6.74, 29.16], [2.79, 3.69, 28.61], [4.85, 5.12, 28.57], [1.77, 0.09, 27.13], [0.92, 5.23, 27.09], [0.86, 2.34, 26.44], [3.48, 3.66, 26.06], [5.38, 7.27, 37.98], [1.52, 1.21, 37.85], [4.47, 1.96, 37.39], [3.63, 7.18, 37.38], [0.55, 2.06, 35.91], [5.51, 7.29, 35.69], [2.58, 0.49, 35.3], [4.62, 1.92, 35.08], [4.47, 0.59, 33.72], [0.72, 2.03, 33.53], [3.6, 2.82, 33.09], [2.75, 0.46, 32.9], [5.51, 2.93, 31.55], [4.66, 0.56, 31.36], [1.74, 1.37, 30.9], [3.78, 2.8, 30.7], [3.66, 1.48, 29.37], [5.71, 2.9, 29.16], [5.66, 7.5, 28.82], [1.94, 1.38, 28.5], [4.79, 3.81, 27.19], [3.84, 1.42, 26.98], [3.87, 5.97, 26.68], [0.01, 7.52, 26.68]], "largest_force_eV_per_A": 0.057}, "notes_on_the_results": {"warnings": ["Alone, the slab of Si₃N₄ has states deep in its gap, as a face that isn't fully reconstructed does. Its bare levels, the dipole and the work may therefore be far from a real surface's, and so may the line-up where the crystals hardly bond."]}, "run_times": ["structure search with the learned potential PET-MAD and D3 (132 atoms): 418 s on 16 vCPUs (AMD EPYC).", "r²SCAN+rVV10 potentials and edges of a bulk crystal in our DFT code (14 atoms): 7 s on 16 vCPUs (AMD EPYC).", "HSE06 band edges of a bulk crystal in our DFT code (14 atoms): 12 s on 16 vCPUs (AMD EPYC).", "r²SCAN+rVV10 relaxation of a slab in our DFT code, 3 runs (48 to 132 atoms): 33 to 221 s each on 16 vCPUs (AMD EPYC, Intel Xeon).", "r²SCAN+rVV10 single point of a slab in our DFT code, 3 runs (48 to 132 atoms): 39 to 190 s each on 16 vCPUs (Intel Xeon)."]}